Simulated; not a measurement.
{"formula": "Y2Rh4Ge3", "space_group": "Cmce", "property": "orbital make-up of the electronic states", "method": {"name": "r²SCAN, with Löwdin's projections of the states", "program": "our DFT code", "known_error": "In our tests on 61 crystals, our DFT code and VASP agreed within 0.05 eV on a centre and 1 point on a share nine times in ten, but another choice of orbitals often changes a share by 10 to 60% of itself, and typically moves a centre by 0.1 eV, or by 0.3 for an early metal's d and 0.7 for a metal's p."}, "notes": ["Our DFT code projects the states on free atoms' orbitals, made orthogonal by Löwdin's method, and our own script averages over energy, so counts and shares are approximate.", "A shell's centre is the mean energy of the middle 80% of its filled states, over all its element's atoms, and its marks are the means around their 10% and 90% points. Its count includes its share of the bonds, so a formally empty shell has one too.", "Energies are from the Fermi level, and states are counted down to −12 eV, or −17 for Y 4d, Ge 4s and Ge 4p. A shell may have gaps between its marks, so its centre is a mean and needn't be a level. Weight in a distant band can pull a mark far out, and the centre too.", "Densities of states are of both spins, and are converged to about 5%, except beside narrow peaks and in dips. Those at the Fermi level are averaged over about 0.1 eV, so beside a steep edge they take in its tail.", "The rest of the states lies in shells that aren't named, such as most elements' outer s, or in no orbital, as between the atoms. Most metals' empty p shells aren't projected on, so their neighbours' counts and shares take in part of that weight.", "The d shell of Y is wide enough to take in part of the neighbours' states, so its weight in the filled states and at the Fermi level can be too high."], "values": {"filled_shells": {"Y 4d": {"electrons_per_atom": 2.0, "centre_eV": -2.88, "lower_mark_eV": -7.3, "upper_mark_eV": -0.5}, "Rh 4d": {"electrons_per_atom": 8.4, "centre_eV": -2.83, "lower_mark_eV": -4.8, "upper_mark_eV": -1.2}, "Ge 4s": {"electrons_per_atom": 1.3, "centre_eV": -9.57, "lower_mark_eV": -11.2, "upper_mark_eV": -4.9}, "Ge 4p": {"electrons_per_atom": 2.8, "centre_eV": -3.94, "lower_mark_eV": -6.3, "upper_mark_eV": -1.0}}, "states_at_the_fermi_level_per_eV_per_atom": 0.45, "mean_states_per_eV_per_atom_in_ranges_from_the_fermi_level": {"−1.5 to 0 eV": 0.55, "−0.3 to 0 eV": 0.38, "0 to 0.3 eV": 0.47, "0 to 1.5 eV": 0.49}, "shares_at_the_fermi_level_percent": {"Rh 4d": 40, "Ge 4p": 24, "Y 4d": 23, "Ge 4s": 3, "the rest": 10}, "states_at_the_fermi_level_per_eV_per_atom_of_its_element": {"Y 4d": 0.48, "Rh 4d": 0.41, "Ge 4s": 0.035, "Ge 4p": 0.32}}, "structure": {"cell": {"a": 5.596, "b": 14.84, "c": 7.338}, "sites": [["Y", "8f", 0, 0.106, 0.415], ["Rh", "8e", 0.25, 0.434, 0.25], ["Rh", "8f", 0, 0.1825, 0.0177], ["Ge", "4a", 0, 0, 0], ["Ge", "8e", 0.25, 0.2666, 0.25]], "relaxed_in": "r²SCAN", "starting_structure": "a guess, made by putting other elements into a known structure and scaling its cell"}, "ground_state": {"method": "r²SCAN", "program": "our DFT code", "energy_above_hull_meV_per_atom": 65, "magnetic_order": "none"}, "notes_on_the_results": {"notes": ["Within 1.5 eV of the Fermi level the density of states, per eV and atom and averaged over about 0.1 eV, is highest (0.96) at the lower end of that range. Within 1.5 eV of the Fermi level it is lowest (0.34) at the upper end of that range."]}, "run_times": {"this_property": ["Our DFT code, r²SCAN single point with density of states (18 atoms, 245 k-points, 1,521-point k-mesh for the density of states): 1.7 min on 16 vCPUs (Intel Xeon)."]}}